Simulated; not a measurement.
{"formula": "BaTaH7", "space_group": "P2_1", "property": "band gap", "method": {"name": "HSE06, without phonons or spin–orbit coupling, but for the values that name the coupling", "program": "dft", "known_error": "In our tests on 150 semiconductors to which it gave 1 to 4 eV, HSE06 missed the measured gap by 0.3 eV on average, and was up to about 1 eV too narrow in ionic ones."}, "notes": ["HSE06's band edges were sought on its k-mesh, at points where the ground state's bands lie at or near their edges, and where its own levels pointed to a narrower gap. So a place that symmetry doesn't fix is usually taken from those bands, and is only rough.", "The change that spin–orbit coupling makes to the gap is from HSE06 made self-consistent with it.", "Coordinates of k are in the reciprocal axes of the conventional cell."], "values": {"band_gap_eV": 2.03, "gap_type": "indirect, but nearly direct", "valence_top_at": "near k = (0, 0.14, 0)", "conduction_bottom_at": "Γ", "least_direct_gap_eV": 2.05, "least_direct_gap_at": "Γ", "band_gap_with_spin_orbit_eV": 2.0, "gap_type_with_spin_orbit": "indirect", "least_direct_gap_with_spin_orbit_eV": 2.04}, "structure": {"cell": {"a": 5.737, "b": 5.157, "c": 7.026, "beta": 111.79}, "sites": [["Ba", "2a", 0.1418, 0, 0.2967], ["Ta", "2a", 0.4089, -0.0136, 0.8743], ["H", "2a", 0.0869, 0.0024, 0.8783], ["H", "2a", 0.1949, 0.8054, 0.6532], ["H", "2a", 0.2508, 0.2135, 0.6581], ["H", "2a", 0.2863, 0.3797, 0.9505], ["H", "2a", 0.3587, 0.7545, 0.0709], ["H", "2a", 0.4341, 0.466, 0.3134], ["H", "2a", 0.4955, 0.6398, 0.8537]], "relaxed_in": "r²SCAN", "starting_structure": "a guess, made by putting other elements into another crystal's structure, and relaxing or resizing it with learned potentials"}, "ground_state": {"method": "r²SCAN", "program": "dft", "energy_above_hull_meV_per_atom": 0, "band_gap_eV": 1.49, "band_gap_with_spin_orbit_eV": 1.46, "magnetic_order": "none"}, "notes_on_the_results": {"notes": ["At their nearest, the two edges' k-points lie 0.17 Å⁻¹ apart."]}, "run_times": {"this_property": ["HSE06 single point with band energies, 2 runs (18 atoms): 7 s (24 k-points, bands at 1 k-point) and 15 s (72 k-points, bands at 2 k-points) on 16 vCPUs (AMD EPYC).", "HSE06+SOC single point with band energies (18 atoms, 24 k-points, bands at 1 k-point): 99 s on 16 vCPUs (Intel Xeon).", "Together these used 32 vCPU-minutes."]}}